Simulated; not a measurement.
{"formula": "BaYGa", "space_group": "P4/nmm", "property": "plasma frequency and Fermi velocity", "method": {"name": "r²SCAN", "program": "The DFT code and BoltzTraP2 26.3.1", "known_error": "In our tests on 28 metals, its plasma frequencies missed the measured ones by 13% in the median and were mostly too high, most of all in the magnets Fe and FeSn, at 1.7 and 2.6 times the measured."}, "notes": ["BoltzTraP2 interpolated the bands from 655 irreducible k-points. The sums over the Fermi surface are at 300 K, without spin–orbit coupling. The plasma frequency is Drude's, unscreened. All electrons are taken to have one mean free path λ, which isn't calculated. Correlations that make electrons heavier are left out."], "caution": "Some of these results are doubtful; see the notes after them.", "structure": {"origin_choice": 2, "cell": {"a": 5.209, "c": 7.674}, "sites": [["Ba", "2c", 0.25, 0.25, 0.3756], ["Y", "2a", 0.75, 0.25, 0], ["Ga", "2c", 0.25, 0.25, 0.8076]], "relaxed_in": "r²SCAN", "starting_structure": "a guess, made by putting other elements into a known structure and scaling its cell"}, "values": {"plasma_frequency_eV": 0.75, "rms_fermi_velocity_1e5_m_per_s": 2.01, "resistivity_times_mean_free_path_1e-16_ohm_m2": 198, "lowest_plasma_frequency_eV": 0.72, "highest_plasma_frequency_eV": 0.81, "resistivity_times_mean_free_path_along_best_axis_1e-16_ohm_m2": 196, "resistivity_times_mean_free_path_along_worst_axis_1e-16_ohm_m2": 201}, "ground_state": {"method": "r²SCAN", "program": "dft", "energy_above_hull_meV_per_atom": 51, "magnetic_order": "none"}, "notes_on_the_results": {"notes": ["The plasma frequency is 0.72 eV in the ab plane and 0.81 along c, with a root mean square of 0.75. On their own k-mesh, these sums have 0.18 states per eV and atom at the Fermi level.", "The resistivity times λ is 196 × 10⁻¹⁶ Ω m² in the ab plane and 201 along c, with a harmonic mean of 198.", "In this method it has few carriers, whose number rests on a slight overlap of the bands, so these figures are only rough."]}, "run_times": {"this_property": ["r²SCAN single point with band energies, 2 runs (6 atoms, 216 k-points): 13 s (bands at 50 k-points) and 17 s (bands at 105 k-points) on 4 vCPUs (AMD EPYC).", "r²SCAN single point with band energies, 5 runs (6 atoms, 216 k-points): from 8 s to 10 s (both of those: bands at 320 k-points) on 16 vCPUs (AMD EPYC), summing to 43 s.", "BoltzTraP2, band interpolation and Boltzmann transport, 4 runs (6 atoms): from 3 s (5 bands, 50 irreducible k-points) to 6 s (6 bands, 655 irreducible k-points) on 4 vCPUs (AMD EPYC), summing to 16 s.", "Together these used 15 vCPU-minutes."]}}